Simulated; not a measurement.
{"reaction": "Ta((CH3)3CN)(N(CH3)2)3 + BH3 → TaH((CH3)3CN)(N(CH3)2)2 + BH2N(CH3)2", "what": "Exchange of ligands in the gas: N(CH3)2 on Ta changes places with H on the B of BH3.", "abbreviations": {"(CH3)3CN": "tert-butylimido, bound by N"}, "about": "One reaction of two uncharged molecules in the gas. The first is a precursor for atomic layer or chemical vapour deposition, a fragment of one or the product of its earlier exchanges, and the other a co-reactant, etchant, by-product or radical that it may meet. Such reactions run where doses overlap, and are only analogues of those on a surface. The reaction was listed by rule, so the same pair may react faster in another way, and its molecules may never have been made. Each is taken as a monomer, though some, such as BH3 and many of Al's, dimerise. Formulas show which atoms are joined, and no multiple bonds.", "method": {"program": "PySCF 2.15.1, in Gaussian basis sets with density fitting. Elements beyond Kr have scalar-relativistic core potentials, and lighter ones no relativity.", "search": "The learned potential OrbMol-v2 searched each molecule's shapes, conformers and spins. It sought the path from random guesses with the bonds half made, and by drawing the free molecules together, and followed each saddle down on both sides. Isomers of one complex are taken to interconvert freely.", "structures": "The lowest few forms of each molecule and the lowest path's saddles were relaxed in ωB97X-D3(BJ), in def2-TZVP with def2-SVP on C and H. So were that path's intermediates, and the reactants' complex and the deepest one where the potential binds them by over 34 kJ/mol, in one whole spin. That functional also gave the harmonic vibrations (by finite differences), the dipoles, the Mayer bond orders and the Hirshfeld charges, whose free atoms are spherical, spin-restricted Hartree–Fock ones.", "energies": "Single points on those structures in def2-TZVPD, with no counterpoise correction. ωB97M-V is the main method, and each molecule has the spin that is lowest in it. Open shells are unrestricted, and so is a singlet saddle, pair's complex or molecule with a partly filled d shell, where ωB97X-D3(BJ) finds that lower. Those states were tested for stability only in that functional, from which the others start. The d⁰ molecules of Cr, Ru and Os were tested too, unless a doubt says otherwise, but are taken as open shells only where all four functionals prefer that by 8 kJ/mol or more, since exact exchange favours it. Other singlet molecules are restricted and untested. r²SCAN has no exact exchange, and usually puts barriers too low. Spin–orbit coupling is left out, but for the levels of free O, OH and halogen atoms, which are from separate first-order PBE0 runs in our DFT code.", "thermal_terms": "Ideal gases at 1 bar, of rigid rotors with unscaled harmonic vibrations, each in one conformer. The entropy of modes under about 100 cm⁻¹ is damped by Grimme's formula. All the methods share these terms.", "rates": "Transition-state theory from the free reactants over each saddle, with Eckart's tunnelling. That is in series with their meeting, as hard spheres 5 Å across, and with the products' parting, by detailed balance with such a meeting (or for a single product, with its falling apart at kT/h). They're forward rates, in the limit of high pressure, with any complex in a steady state. An error of 10 kJ/mol changes one eightfold at 300 °C. The shared entropies' error can be tenfold too, and isn't in the spread."}, "known_errors": ["Against measurements on small molecules, ωB97M-V missed three of our five marks. Its reaction enthalpies are off by 7 kJ/mol on average (8%) in 27 cases with no transition metal, which passed, and by 20 (24%) in 14 with one, which missed. Its 16 rates of abstraction are off threefold on average, which passed. Its 12 other rates are off twentyfold, and their changes between like cases by 106%, which missed. The worst are its only two of transition metals: Ti(NMe2)4 with NH3 is ten million times too slow, for no known reason, and Fe(CO)4 with H2, which changes spin, 20,000 times too fast. Its 20 activation energies are off by 7 kJ/mol (42%), which missed. In that order CCSD(T), which lacks that Ti case, is off by 6%, 16%, elevenfold, eightfold and 21%. Four more cases have no calculated rate. Nearly all the rates are of silanes and germanes, and none is of Mo, W, Ru, Rh or Ir, nor of an exchange between centres, a silylation, an addition to an oxo or a transfer of O.", "In 47 random cases with a rate, most of them small, a separate search from other random starts gave one over ten times higher in 1 (2%), by 300,000 times, and over ten times lower in 2.", "DFT refines only the potential's lowest saddle for a stage, unless that fails. "], "molecules": {"Ta((CH3)3CN)(N(CH3)2)3": {"spin": "singlet", "reacting_bonds": ["Ta–N 2.00 Å, order 1.06"], "charges_e": ["Ta +0.67"], "dipole_D": 1.52, "symmetry_number": 3}, "BH3": {"spin": "singlet", "reacting_bonds": ["B–H 1.20 Å, order 0.98"], "charges_e": ["B +0.18"], "dipole_D": 0.0, "symmetry_number": 6}, "TaH((CH3)3CN)(N(CH3)2)2": {"spin": "singlet", "reacting_bonds": ["Ta–H 1.82 Å, order 0.98"], "charges_e": ["Ta +0.59"], "dipole_D": 2.71, "symmetry_number": 1}, "BH2N(CH3)2": {"spin": "singlet", "reacting_bonds": ["B–N 1.39 Å, order 1.45"], "charges_e": ["B +0.10"], "dipole_D": 2.03, "symmetry_number": 2}}, "reaction_enthalpy_at_298_K_kJ_mol": {"ωB97M-V": -78.9, "PW6B95-D3(BJ)": -78.5, "PBE0-D3(BJ)": -80.1, "r²SCAN-D4": -77.3, "range": "2.8 kJ/mol, 4% of their mean size", "signs": "agree"}, "of_which_zero_point_kJ_mol": 9.1, "reaction_entropy_at_298_K_J_mol_K": 33.1, "ωB97M-V_reaction_free_energy_at_1_bar_kJ_mol": {"100 °C": -91.7, "200 °C": -95.6, "300 °C": -99.5, "400 °C": -103.4}, "paths": [{"whole_spin": "singlet", "tries": 136, "path": "The lowest found. A lower one may exist.", "stages": [{"no_barrier": "On the potential the free reactants can fall together into an intermediate with both the old and the new bonds with no barrier. ωB97X-D3(BJ) single points at 24 places on that approach, from +5 to -212 kJ/mol over those molecules in their lowest spins, show none over 4 kJ/mol, though one between two of them wouldn't show, and that functional and basis tend to bind more than ωB97M-V does."}, {"saddle_between": "an intermediate with both the old and the new bonds and the products' complex, by descents in DFT", "imaginary_mode_cm-1": "98i", "enthalpy_over_the_free_reactants_at_298_K_kJ_mol": {"ωB97M-V": -84.0, "PW6B95-D3(BJ)": -89.7, "PBE0-D3(BJ)": -87.6, "r²SCAN-D4": -84.4, "range": "5.7 kJ/mol, 7% of their mean size", "signs": "agree"}, "of_which_zero_point_kJ_mol": 14.8, "entropy_at_298_K_J_mol_K": -160.0, "parting": ["Ta–N 3.08 Å, order 0.06", "B–H 2.08 Å, order 0.14"], "forming": ["Ta–H 1.82 Å, order 0.86", "B–N 1.41 Å, order 1.30"], "other_bonds_between_the_two": ["Ta–B 3.06 Å, order 0.16"], "charge_on_the_first_reactants_atoms_e": 0.2, "structure_Å": "Ta 0.00 0.00 0.00; C 0.66 3.48 -1.93; H 1.73 3.24 -1.96; H 0.47 4.29 -2.65; H 0.42 3.85 -0.92; C -0.20 2.25 -2.27; C 0.16 1.72 -3.67; H -0.45 0.83 -3.91; H 1.22 1.42 -3.70; H -0.01 2.48 -4.44; C -1.68 2.64 -2.23; H -1.95 2.99 -1.22; H -1.89 3.45 -2.95; H -2.32 1.79 -2.48; N 0.04 1.21 -1.29; C 3.46 0.69 -1.42; H 3.44 -0.21 -2.04; H 4.49 1.11 -1.44; H 2.78 1.43 -1.87; N 3.06 0.38 -0.06; C 3.08 1.53 0.83; H 4.09 1.97 0.86; H 2.37 2.31 0.49; H 2.80 1.22 1.84; C -2.44 -1.43 1.01; H -3.37 -0.89 1.26; H -1.80 -1.41 1.89; H -2.71 -2.49 0.82; N -1.78 -0.84 -0.15; C -2.62 -0.89 -1.33; H -2.92 -1.92 -1.57; H -2.08 -0.49 -2.20; H -3.55 -0.29 -1.19; C -0.01 2.23 2.23; H -0.87 2.36 2.92; H 0.90 2.57 2.77; H -0.16 2.89 1.36; N 0.11 0.86 1.79; C 0.32 -0.08 2.88; H -0.51 -0.05 3.61; H 1.27 0.11 3.41; H 0.39 -1.12 2.49; B 2.88 -0.96 0.36; H 2.60 -1.16 1.51; H 3.23 -1.86 -0.36; H 1.03 -1.43 -0.45"}], "lowest_complexes_found": [{"what": "an intermediate with both the old and the new bonds", "enthalpy_over_the_free_reactants_at_298_K_kJ_mol": {"ωB97M-V": -189.4, "PW6B95-D3(BJ)": -194.9, "PBE0-D3(BJ)": -200.6, "r²SCAN-D4": -195.4, "range": "11.2 kJ/mol, 6% of their mean size", "signs": "agree"}, "entropy_at_298_K_J_mol_K": -162.6, "parting": ["Ta–N 2.19 Å, order 0.53", "B–H 1.26 Å, order 0.74"], "forming": ["Ta–H 2.15 Å, order 0.19", "B–N 1.56 Å, order 0.84"], "other_bonds_between_the_two": ["Ta–B 2.41 Å, order 0.28"], "charge_on_the_first_reactants_atoms_e": 0.2}, {"what": "the reactants' complex", "enthalpy_over_the_free_reactants_at_298_K_kJ_mol": {"ωB97M-V": -171.5, "PW6B95-D3(BJ)": -175.3, "PBE0-D3(BJ)": -182.8, "r²SCAN-D4": -179.3, "range": "11.3 kJ/mol, 6% of their mean size", "signs": "agree"}, "entropy_at_298_K_J_mol_K": -161.1, "parting": ["Ta–N 1.98 Å, order 1.20", "B–H 1.27 Å, order 0.68"], "forming": ["Ta–H 2.10 Å, order 0.28", "B–N 3.41 Å, order 0.00"], "other_bonds_between_the_two": ["Ta–B 2.55 Å, order 0.23", "N–B 1.56 Å, order 0.65"], "charge_on_the_first_reactants_atoms_e": 0.32}]}], "rates": {"°C": [100, 200, 300, 400], "log10_rate_constant_cm3_per_molecule_and_s": {"ωB97M-V": [-9.2, -9.2, -9.1, -9.1], "PW6B95-D3(BJ)": [-9.2, -9.2, -9.1, -9.1], "PBE0-D3(BJ)": [-9.2, -9.2, -9.1, -9.1], "r²SCAN-D4": [-9.2, -9.2, -9.1, -9.1], "range": [0.0, 0.0, 0.0, 0.0]}, "ωB97M-V_log10_chance_per_collision": [0.0, 0.0, 0.0, 0.0], "ωB97M-V_limited_at_300_°C_by": "the reactants' meeting, so this is only a ceiling, and the need to line up can make the real rate far lower", "ωB97M-V_tunnelling_factor_at_the_highest_saddle": [1.0, 1.0, 1.0, 1.0]}, "doubts": ["Some of these results are doubtful; see the notes after them."], "notes_on_the_results": {"doubts": ["Its highest saddle lies below the free reactants in electronic energy, where transition-state theory overstates the rate."]}, "run_times": ["search over shapes, conformers and spins, with the learned potential OrbMol-v2, 2 runs (34 to 42 atoms): 93 to 234 s each on 16 vCPUs (AMD EPYC, Intel Xeon).", "ωB97X-D3(BJ) relaxations and vibrations, and single points in four functionals, in PySCF (42 atoms): 6,239 s on 32 vCPUs (AMD EPYC).", "search over shapes, conformers and spins, with the learned potential OrbMol-v2, 2 runs (4 to 12 atoms): 12 to 28 s each on 4 vCPUs (AMD EPYC).", "ωB97X-D3(BJ) relaxations and vibrations, and single points in four functionals, in PySCF, 2 runs (4 to 12 atoms): 14 to 255 s each on 4 vCPUs (AMD EPYC).", "ωB97X-D3(BJ) relaxations and vibrations, and single points in four functionals, in PySCF (34 atoms): 4,123 s on 16 vCPUs (AMD EPYC).", "search for a reaction's path, with the learned potential OrbMol-v2 (46 atoms): 2,923 s on 16 vCPUs (AMD EPYC).", "ωB97X-D3(BJ) single points along a path, in PySCF (46 atoms): 1,449 s on 32 vCPUs (AMD EPYC).", "ωB97X-D3(BJ) saddle search and vibrations, and single points in four functionals, in PySCF (46 atoms): 17,403 s on 32 vCPUs (Intel Xeon).", "ωB97X-D3(BJ) relaxation of a complex, its vibrations, and single points in four functionals, in PySCF, 2 runs (46 atoms): 10,513 to 11,271 s each on 32 vCPUs (AMD EPYC)."]}